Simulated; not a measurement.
{"material": "F-43m AlAs(110) on P-4m2 HgCdTe₂(100) [zincblende (110)]", "family": "junctions of semiconductors and insulators", "design": {"substrate": "HgCdTe2", "film": "AlAs", "fit": 1}, "method": "One abrupt interface between two stoichiometric slabs in vacuum, at 0 K, with the film strained to the substrate. Indices are on the axes of each space group's standard setting. Each crystal was relaxed beforehand in r²SCAN+rVV10 in VASP. The learned potential PET-MAD ranked its faces and endings, and with D3 chose the arrangement, and but for magnetic metals and some other magnets set the film's thinning and inner displacements and each slab's far face, which DFT holds as they are. r²SCAN+rVV10 in our DFT code (PAW, 480 eV, dipole correction) relaxed up to 6 Å on each side of the interface, and the same atoms of each slab alone, for up to three pairs of endings. The values are those of the pair with the highest work of separation less the cost of its two cuts, which is the potential's less what the bare slabs gain in DFT. Band edges are those of the unstrained bulk crystals in HSE06, plus any spin–orbit shift from r²SCAN in VASP, lined up by the atoms' potentials in each slab's middle, and followed to the interface along any field there.", "check_against_measurements": {"summary": "The valence offsets were compared with published measurements on 103 pairs, whatever face was measured, and the conduction offsets on 40, many of them derived from measured gaps. They were 0.91 and 0.93 eV off (root mean square). Half of the valence offsets were within 0.38 eV, but 19 missed by over 1 eV, and the worst by 3.9 eV. Sorted afterwards, those with a face that is said to be made neutral by a partly filled plane, or with a warning of a field, did no better than predicting no change, and those with a gap of over 6 eV were about 1.2 eV off. The work and the dipole are unchecked. About a fifth of the library was added after this comparison: most of its magnets, ordered alloys and semimetals, every crystal of over 24 atoms, and those with Pr, Nd or a noble gas.", "properties": {"valence offset": {"bar": "missed, with a mean error in a change of 0.92 eV, against a bar of 0.35 and 1.76 for predicting no change", "least_change_taken_as_resolved": "0.95 eV"}, "conduction offset": {"bar": "missed, with a mean error in a change of 0.70 eV, against a bar of 0.35 and 1.42 for predicting no change", "least_change_taken_as_resolved": "0.95 eV"}}}, "known_limit": "Our DFT code often warns that a k-mesh, which is shifted off Γ, lacks the crystal's symmetry. For 107 bulk crystals with that warning, the HSE06 gaps were within 0.1 eV of VASP's. Its effect on the slabs is untested.", "warnings": ["Spin–orbit coupling may close or invert HgCdTe₂'s gap, which these edges don't allow for, so they may be out by a few tenths of an eV.", "Under this face, HgCdTe₂'s ordered cell has planes with unlike shares of Hg and Cd, where a random alloy's are alike. So its bare levels and the values belong to this ordering and ending, and needn't be the alloy's.", "HgCdTe₂ is a small ordered cell, which stands for a crystal whose mixed atoms are usually disordered. Its gap and band edges may differ from a random one's by a few tenths of an eV.", "Nothing tests how far the two crystals would react in time, or whether this interface could be grown. Other faces, endings or oxygen contents can give very different values."], "caution": "Some of these results are doubtful; see the notes after them.", "substrate": {"formula": "HgCdTe2", "space_group": "P-4m2", "lattice_lengths_A": [4.609, 4.609, 6.555], "face": "(100)", "cells_in_the_ending": 1, "outer_planes_before_relaxing": "HgTe, CdTe at 2.3 Å", "on_the_relaxed_bare_face": "each element's outermost atom lies at a depth of 0.0 Å for Te, 0.8 Å for Hg and 2.4 Å for Cd", "hse06_gap_eV": 0.43, "r2scan_rvv10_gap_without_spin_orbit_coupling_eV": 0.29, "spin_orbit_coupling_included": true, "bare_ionisation_energy_eV": 5.21, "bare_electron_affinity_eV": 4.77}, "film": {"formula": "AlAs", "space_group": "F-43m", "lattice_lengths_A": [5.667, 5.667, 5.667], "face": "(110)", "cells_in_the_ending": 1, "outer_planes_before_relaxing": "AlAs, AlAs at 2.0 Å", "on_the_relaxed_bare_face": "each element's outermost atom lies at a depth of 0.0 Å for As and 0.7 Å for Al", "note": "The lattice lengths are the unstrained crystal's, and the bare levels the strained film's.", "hse06_gap_eV": 1.98, "r2scan_rvv10_gap_without_spin_orbit_coupling_eV": 1.76, "spin_orbit_coupling_included": true, "bare_ionisation_energy_eV": 5.75, "bare_electron_affinity_eV": 3.77}, "fit": "4 cells of AlAs(110) on 3 of HgCdTe₂(100), with [1-10] along [011], in 90.6 Å² and 132 atoms; the film is strained by +0.2% and −0.4% in the plane and +0.1% along its normal", "values": {"valence_offset_eV": -0.35, "conduction_offset_eV": 1.2, "work_of_separation_J_per_m2": 0.54, "shortest_distance_across_A": 2.47, "interface_dipole_eV": 0.2, "alignment": "straddling (type I), with the lower conduction edge in HgCdTe₂ and the higher valence edge in HgCdTe₂"}, "standard_errors": {}, "definitions": {"valence_offset_eV": "The film's valence edge less the substrate's.", "conduction_offset_eV": "The film's conduction edge less the substrate's.", "work_of_separation_J_per_m2": "The energy to part the interface into two relaxed slabs, with the film still strained.", "shortest_distance_across_A": "The shortest distance between an atom of the substrate and one of the film.", "interface_dipole_eV": "How far joining raises the film's levels against the substrate's, from where a common vacuum level puts them."}, "search": ["the learned potential PET-MAD, with D3's dispersion, relaxed 32 placings of 2 pairs of endings, and has a work of separation of 0.57 J/m² for this one", "HgCdTe₂ ends, before relaxing and in one cell of its face, in HgTe, CdTe at 2.3 Å", "AlAs ends, before relaxing and in one cell of its face, in AlAs, AlAs at 2.0 Å", "HgCdTe₂'s indices are on its ordered cell's axes, and its (100) is the (110) face of its parent zincblende"], "other_endings": ["in the same DFT with HgCdTe₂ ending in CdTe, HgTe at 2.3 Å, which ranks 0.04 J/m² behind: valence offset −0.40 eV, conduction offset +1.15 eV, dipole +0.25 eV and work of separation 0.50 J/m², with a bare ionisation energy of 5.10 eV for HgCdTe₂ and Al–Cd nearest across (its joined cell's furthest atom, of Te, moved 1.19 Å)"], "bonding": "shortest distance across 2.47 Å (Al–Hg, the film's atom first); contacts within 1.17 times their covalent radii and 0.7 Å of both atoms' shortest: Al–Hg 2.2 per nm² at 2.47–2.52 Å, As–Hg 1.1 per nm² at 2.59 Å, As–Te 2.2 per nm² at 2.59–2.66 Å, Al–Te 2.2 per nm² at 2.66–2.73 Å", "structure": {"cell_A": [[4.609, 6.555, 0.0], [-9.218, 6.555, 0.0], [0.0, 0.0, 53.76]], "symbols": "Cd Te Hg Te Cd Te Hg Te Cd Te Hg Te Cd Te Hg Te Cd Te Hg Te Cd Te Hg Te Cd Te Hg Te Cd Te Hg Te Cd Te Hg Te Cd Te Hg Te Cd Te Hg Te Cd Te Hg Te Cd Te Hg Te Cd Te Hg Te Cd Te Hg Te Al As Al As Al As Al As Al As Al As Al As Al As Al As Al As Al As Al As Al As Al As Al As Al As Al As Al As Al As Al As Al As Al As Al As Al As Al As Al As Al As Al As Al As Al As Al As Al As Al As Al As Al As Al As", "substrate_atoms": 60, "positions_from_the_learned_potential_A": [[-2.3, 9.4, 7.96], [-4.61, 8.07, 7.14], [-4.61, 6.68, 9.56], [-6.91, 4.98, 9.73], [-2.3, 9.83, 11.98], [-4.61, 8.2, 11.98], [-4.61, 6.56, 14.29], [-2.3, 11.46, 14.29], [-2.3, 9.83, 16.59], [-4.61, 8.2, 16.59], [-4.61, 6.56, 18.89], [-2.3, 11.46, 18.89], [-2.3, 9.83, 21.2], [-4.61, 8.2, 21.2], [-4.61, 6.56, 23.5], [-2.3, 11.46, 23.5], [-2.48, 9.75, 25.75], [-4.72, 8.08, 25.93], [-3.64, 7.6, 28.54], [-2.06, 10.97, 28.69], [-6.91, 9.4, 7.96], [0.0, 1.51, 7.14], [0.0, 0.12, 9.56], [2.31, 4.98, 9.73], [2.3, 3.28, 11.98], [-0.0, 1.65, 11.98], [0.0, 0.0, 14.29], [2.3, 4.91, 14.29], [2.3, 3.28, 16.59], [-0.0, 1.65, 16.59], [0.0, 0.0, 18.89], [2.3, 4.91, 18.89], [2.3, 3.28, 21.2], [-0.0, 1.65, 21.2], [0.0, 0.0, 23.5], [2.3, 4.91, 23.5], [2.25, 3.25, 25.78], [-0.15, 1.87, 25.54], [-0.11, 1.17, 28.23], [2.8, 4.99, 27.88], [-2.3, 2.85, 7.96], [0.0, 8.07, 7.14], [0.0, 6.68, 9.56], [-2.3, 4.98, 9.73], [-2.3, 3.28, 11.98], [0.0, 8.2, 11.98], [0.0, 6.56, 14.29], [-2.3, 4.91, 14.29], [-2.3, 3.28, 16.59], [0.0, 8.2, 16.59], [0.0, 6.56, 18.89], [-2.3, 4.91, 18.89], [-2.3, 3.28, 21.2], [0.0, 8.2, 21.2], [0.0, 6.56, 23.5], [-2.3, 4.91, 23.5], [-2.55, 3.45, 25.86], [-0.08, 8.22, 25.87], [0.61, 6.68, 28.13], [-1.19, 4.3, 28.21], [-8.47, 6.94, 45.94], [0.54, 7.92, 46.62], [1.54, 7.2, 44.5], [-0.76, 1.46, 44.38], [0.41, 0.62, 42.38], [0.42, 7.99, 42.42], [1.55, 7.19, 40.4], [-0.75, 1.46, 40.4], [0.4, 0.64, 38.39], [0.4, 8.01, 38.39], [1.55, 7.19, 36.39], [-0.75, 1.46, 36.39], [0.36, 0.65, 34.38], [0.45, 7.99, 34.35], [1.52, 7.15, 32.29], [-0.76, 1.42, 32.31], [-8.48, 7.25, 30.5], [0.18, 7.9, 30.37], [-3.86, 3.66, 45.94], [-4.07, 11.19, 46.62], [-3.07, 10.47, 44.5], [-5.37, 4.74, 44.38], [-4.2, 3.9, 42.38], [-4.19, 11.27, 42.42], [-3.06, 10.47, 40.4], [-5.36, 4.73, 40.4], [-4.21, 3.91, 38.39], [-4.21, 11.29, 38.39], [-3.06, 10.47, 36.39], [-5.36, 4.73, 36.39], [-4.14, 3.9, 34.43], [-4.29, 11.31, 34.43], [-2.96, 10.45, 32.6], [-5.33, 4.79, 32.51], [-4.66, 3.77, 30.41], [-3.91, 11.34, 30.56], [-6.16, 10.22, 45.94], [-1.77, 4.64, 46.62], [-0.77, 3.92, 44.5], [1.54, 4.74, 44.38], [2.71, 3.9, 42.38], [-1.88, 4.72, 42.42], [-0.76, 3.91, 40.4], [1.55, 4.73, 40.4], [2.7, 3.91, 38.39], [-1.91, 4.73, 38.39], [-0.76, 3.91, 36.39], [1.55, 4.73, 36.39], [2.62, 3.92, 34.32], [-1.83, 4.72, 34.35], [-0.78, 3.86, 32.28], [1.57, 4.7, 32.18], [-6.24, 10.39, 30.26], [-2.35, 4.7, 30.48], [-1.56, 6.94, 45.94], [-6.38, 7.92, 46.62], [-5.38, 7.2, 44.5], [-3.07, 8.02, 44.38], [-1.9, 7.18, 42.38], [-6.49, 7.99, 42.42], [-5.37, 7.19, 40.4], [-3.06, 8.01, 40.4], [-1.91, 7.19, 38.39], [-6.52, 8.01, 38.39], [-5.37, 7.19, 36.39], [-3.06, 8.01, 36.39], [-1.85, 7.17, 34.44], [-6.57, 8.02, 34.41], [-5.4, 7.28, 32.4], [-3.09, 8.03, 32.55], [-2.14, 7.16, 30.52], [-6.19, 7.98, 30.24]], "relaxed_positions_A": [[-2.3, 9.4, 7.96], [-4.61, 8.07, 7.14], [-4.61, 6.68, 9.56], [-6.91, 4.98, 9.73], [-2.3, 9.83, 11.98], [-4.61, 8.2, 11.98], [-4.61, 6.56, 14.29], [-2.3, 11.46, 14.29], [-2.3, 9.83, 16.59], [-4.61, 8.2, 16.59], [-4.61, 6.56, 18.89], [-2.3, 11.46, 18.89], [-2.3, 9.83, 21.2], [-4.61, 8.2, 21.2], [-4.61, 6.56, 23.5], [-2.3, 11.46, 23.5], [-2.52, 9.75, 25.78], [-4.74, 8.06, 25.91], [-3.62, 7.61, 28.53], [-2.06, 10.98, 28.68], [-6.91, 9.4, 7.96], [0.0, 1.51, 7.14], [0.0, 0.12, 9.56], [2.31, 4.98, 9.73], [2.3, 3.28, 11.98], [0.0, 1.65, 11.98], [0.0, 0.0, 14.29], [2.3, 4.91, 14.29], [2.3, 3.28, 16.59], [0.0, 1.65, 16.59], [0.0, 0.0, 18.89], [2.3, 4.91, 18.89], [2.3, 3.28, 21.2], [0.0, 1.65, 21.2], [0.0, 0.0, 23.5], [2.3, 4.91, 23.5], [2.23, 3.22, 25.78], [-0.18, 1.86, 25.52], [-0.11, 1.15, 28.21], [2.79, 4.97, 27.86], [-2.3, 2.85, 7.96], [0.0, 8.07, 7.14], [0.0, 6.68, 9.56], [-2.3, 4.98, 9.73], [-2.3, 3.28, 11.98], [0.0, 8.2, 11.98], [0.0, 6.56, 14.29], [-2.3, 4.91, 14.29], [-2.3, 3.28, 16.59], [0.0, 8.2, 16.59], [0.0, 6.56, 18.89], [-2.3, 4.91, 18.89], [-2.3, 3.28, 21.2], [0.0, 8.2, 21.2], [0.0, 6.56, 23.5], [-2.3, 4.91, 23.5], [-2.57, 3.45, 25.89], [-0.11, 8.23, 25.84], [0.63, 6.71, 28.11], [-1.18, 4.31, 28.21], [-8.45, 6.93, 45.95], [0.55, 7.91, 46.63], [1.55, 7.19, 44.51], [-0.75, 1.46, 44.39], [0.42, 0.62, 42.39], [0.44, 7.99, 42.43], [1.56, 7.19, 40.41], [-0.74, 1.45, 40.41], [0.41, 0.63, 38.4], [0.41, 8.01, 38.4], [1.56, 7.19, 36.4], [-0.74, 1.45, 36.4], [0.37, 0.65, 34.38], [0.46, 7.99, 34.36], [1.54, 7.15, 32.29], [-0.74, 1.42, 32.32], [-8.48, 7.26, 30.48], [0.21, 7.92, 30.36], [-3.84, 3.66, 45.95], [-4.06, 11.19, 46.63], [-3.06, 10.47, 44.51], [-5.36, 4.73, 44.39], [-4.19, 3.9, 42.39], [-4.17, 11.27, 42.43], [-3.05, 10.46, 40.41], [-5.35, 4.73, 40.41], [-4.2, 3.91, 38.4], [-4.2, 11.28, 38.4], [-3.05, 10.46, 36.4], [-5.35, 4.73, 36.4], [-4.13, 3.89, 34.42], [-4.27, 11.31, 34.44], [-2.96, 10.45, 32.59], [-5.33, 4.79, 32.51], [-4.66, 3.78, 30.4], [-3.92, 11.35, 30.55], [-6.15, 10.21, 45.95], [-1.75, 4.63, 46.63], [-0.75, 3.91, 44.51], [1.56, 4.73, 44.39], [2.73, 3.9, 42.39], [-1.87, 4.71, 42.43], [-0.74, 3.91, 40.41], [1.57, 4.73, 40.41], [2.72, 3.91, 38.4], [-1.89, 4.73, 38.4], [-0.74, 3.91, 36.4], [1.57, 4.73, 36.4], [2.64, 3.92, 34.33], [-1.82, 4.71, 34.35], [-0.76, 3.86, 32.28], [1.59, 4.7, 32.18], [-6.24, 10.38, 30.25], [-2.34, 4.71, 30.49], [-1.54, 6.93, 45.95], [-6.36, 7.91, 46.63], [-5.36, 7.19, 44.51], [-3.05, 8.01, 44.39], [-1.88, 7.17, 42.39], [-6.48, 7.99, 42.43], [-5.35, 7.19, 40.41], [-3.04, 8.01, 40.41], [-1.89, 7.19, 38.4], [-6.5, 8.01, 38.4], [-5.35, 7.19, 36.4], [-3.04, 8.01, 36.4], [-1.84, 7.16, 34.44], [-6.55, 8.02, 34.41], [-5.39, 7.28, 32.39], [-3.07, 8.02, 32.55], [-2.11, 7.17, 30.5], [-6.17, 7.97, 30.22]], "largest_force_eV_per_A": 0.018}, "notes_on_the_results": {"warnings": ["The joined cell has rearranged, moving an atom of Hg in HgCdTe₂ by 1.5 Å, and another search could end elsewhere.", "The crystals have begun to react or mix, and the values include that. These atoms have lost at least half of their shortest bonds to their own crystal, and are bonded to the other: 1 Hg of HgCdTe₂ (from Te to Al) and 1 Te of HgCdTe₂ (from Hg to As)."]}, "run_times": ["structure search with the learned potential PET-MAD and D3 (132 atoms): 264 s on 16 vCPUs (AMD EPYC).", "r²SCAN+rVV10 potentials and edges of a bulk crystal in our DFT code, 2 runs (2 to 4 atoms): 4 s each on 16 vCPUs (AMD EPYC).", "HSE06 band edges of a bulk crystal in our DFT code, 2 runs (2 to 4 atoms): 6 to 8 s each on 16 vCPUs (AMD EPYC).", "r²SCAN+rVV10 relaxation of a slab in our DFT code, 5 runs (60 to 132 atoms): 38 to 304 s each on 16 vCPUs (AMD EPYC).", "r²SCAN+rVV10 single point of a slab in our DFT code, 5 runs (60 to 132 atoms): 52 to 294 s each on 16 vCPUs (AMD EPYC)."]}